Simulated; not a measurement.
{"formula": "Ga4SiSe7", "space_group": "Pc", "property": "effective masses", "method": {"name": "r²SCAN+rVV10 without spin–orbit coupling or phonons, as the bare bands' conductivity masses, averaged over each edge's carriers at 300 K", "program": "The DFT code and BoltzTraP2 26.3.1", "known_error": "In our tests against HSE06 with spin–orbit coupling, r²SCAN's mean masses were 8% off for the electrons of 12 semiconductors and 13% off for the holes of nine, which were mostly too light."}, "notes": ["A carrier's mass is the harmonic mean over directions.", "The distance to the next band is the least at one k-point, among the states within 0.1 eV of the edge.", "Coordinates of k are in the reciprocal axes of the conventional cell.", "The remaining notes are on the crystal's structure and ground state.", "The gap in r²SCAN+rVV10 is typically 20 to 30% too narrow, by our tests."], "caution": "The crystal's structure or ground state is in some doubt; see the notes after the results.", "values": {"electron_mass_mₑ": 0.31, "electron_masses_by_direction_mₑ": {"along a": 0.21, "along b": 0.25, "normal to the ab plane": 0.96}, "electron_density_of_states_mass_mₑ": 0.34, "effective_density_of_conduction_states_at_300_K_per_cm3": 5e+18, "conduction_bottom_at": "Γ", "distance_to_the_next_conduction_band_eV": 0.1, "hole_mass_mₑ": 2.1, "hole_masses_by_direction_mₑ": {"along b": 1.4, "at 18° from c": 1.6, "at 18° from the normal to the bc plane": 11}, "hole_density_of_states_mass_mₑ": 3.0, "effective_density_of_valence_states_at_300_K_per_cm3": 1.3e+20, "valence_top_at": "zone-boundary point k = (0.5, 0, 0)", "distance_to_the_next_valence_band_eV": 0.04}, "structure": {"cell": {"a": 7.483, "b": 6.718, "c": 13.011, "beta": 107.84}, "sites": [["Ga", "2a", 0, 0.081, 0], ["Ga", "2a", 0.2588, 0.4217, 0.5072], ["Ga", "2a", 0.3834, 0.2505, 0.2465], ["Ga", "2a", 0.5172, 0.0863, 0.0038], ["Si", "2a", 0.8777, 0.3075, 0.2257], ["Se", "2a", 0.0974, 0.0483, 0.1961], ["Se", "2a", 0.2162, 0.2509, 0.9231], ["Se", "2a", 0.3594, 0.413, 0.6961], ["Se", "2a", 0.5001, 0.2597, 0.4447], ["Se", "2a", 0.6242, 0.0524, 0.1999], ["Se", "2a", 0.7294, 0.2785, 0.9457], ["Se", "2a", 0.9602, 0.2566, 0.4271]], "relaxed_in": "r²SCAN+rVV10", "starting_structure": "a guess, made by putting other elements into another crystal's structure, and relaxing or resizing it with learned potentials"}, "ground_state": {"method": "r²SCAN+rVV10", "program": "dft", "energy_above_hull_meV_per_atom": 89, "magnetic_order": "none"}, "notes_on_the_results": {"notes": ["The remaining notes are on the crystal's structure and ground state.", "The crystal's relaxation moved far from the starting structure."]}, "run_times": {"this_property": ["r²SCAN+rVV10 single point with band energies, 6 runs (24 atoms, 18 k-points): from 15 s (bands at 32 k-points) to 4.3 min (bands at 320 k-points) on 16 vCPUs, summing to 16 min.", "BoltzTraP2, band interpolation and Boltzmann transport (24 atoms, 8 bands, 719 irreducible k-points): 15 s on 4 vCPUs (AMD EPYC).", "Together these used 4.2 vCPU-hours."]}}